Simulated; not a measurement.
{"formula": "Y3AgGeS7", "space_group": "P6_3", "property": "effective masses", "method": {"name": "r²SCAN without spin–orbit coupling or phonons, as the bare bands' conductivity masses, averaged over each edge's carriers at 300 K", "program": "The DFT code and BoltzTraP2 26.3.1", "known_error": "In our tests against HSE06 with spin–orbit coupling, r²SCAN's mean masses were 8% off for the electrons of 12 semiconductors and 13% off for the holes of nine, which were mostly too light."}, "notes": ["A carrier's mass is the harmonic mean over directions.", "The distance to the next band is the least at one k-point, among the states within 0.1 eV of the edge.", "Coordinates of k are in the reciprocal axes of the conventional cell.", "The remaining notes are on the crystal's structure and ground state.", "r²SCAN puts Cu's and Ag's filled d levels too high, so such a compound's gap is typically 0.6 to 1.1 eV too narrow, and can close."], "values": {"electron_mass_mₑ": 0.89, "electron_masses_by_direction_mₑ": {"in the ab plane": 1.2, "along c": 0.57}, "electron_density_of_states_mass_mₑ": 1.8, "effective_density_of_conduction_states_at_300_K_per_cm3": 5.9e+19, "conduction_bottom_at": "near k = (0, 0, 0.34)", "distance_to_the_next_conduction_band_eV": 0.29, "hole_mass_mₑ": 0.99, "hole_masses_by_direction_mₑ": {"in the ab plane": 0.75, "along c": 2.7}, "hole_density_of_states_mass_mₑ": 1.7, "effective_density_of_valence_states_at_300_K_per_cm3": 5.4e+19, "valence_top_at": "near k = (0, 0, 0.34)", "distance_to_the_next_valence_band_eV": 0.0}, "structure": {"cell": {"a": 10.01, "c": 5.786}, "sites": [["Ag", "2a", 0, 0, 0], ["Y", "6c", 0.133, 0.3612, 0.3988], ["Ge", "2b", "1/3", "2/3", 0.8139], ["S", "2b", "1/3", "2/3", 0.1921], ["S", "6c", 0.1023, 0.5811, 0.6526], ["S", "6c", 0.1067, 0.2746, 0.9381]], "relaxed_in": "r²SCAN", "starting_structure": "a guess, made by putting other elements into another crystal's structure, and relaxing or resizing it with learned potentials"}, "ground_state": {"method": "r²SCAN", "program": "dft", "energy_above_hull_meV_per_atom": 14, "magnetic_order": "none"}, "run_times": {"this_property": ["r²SCAN single point with band energies, 6 runs (24 atoms, 36 k-points): from 14 s (bands at 16 k-points) to 98 s (bands at 320 k-points) on 16 vCPUs (AMD EPYC), summing to 6.7 min.", "r²SCAN single point with band energies (24 atoms, 36 k-points, bands at 2 k-points): 21 s on 4 vCPUs (AMD EPYC).", "BoltzTraP2, band interpolation and Boltzmann transport (24 atoms, 7 bands, 554 irreducible k-points): 13 s on 4 vCPUs (AMD EPYC).", "Together these used 1.8 vCPU-hours."]}}